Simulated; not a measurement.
{"film": "amorphous Ga–Zn oxide (Ga:Zn = 1:5)", "defect": "an added H₂ molecule", "series": "H₂ molecules in amorphous Ga–Zn oxide (Ga:Zn = 1:5), from site to site", "method": "Plane-wave PAW DFT in our DFT code, at the one k-point (¼, ¼, ¼) and at the film's own fixed lattice. r²SCAN found the structures, with the middle of a smooth cutoff at 330 eV in the searches and then at 540 eV. HSE06, DD-PBE0 and HISS are single points at those structures, at 510 eV. DD-PBE0 has 1/ε∞ = 0.288 of exact exchange, by the film's calculated ε∞, and HISS is a double range-separated hybrid. An even number of electrons was relaxed without spin, and then tested for a lower magnetic state in r²SCAN, but in the hybrids only at saddles with a narrow gap. \"HSE06, relaxed\" is no single point, but has each structure converged again in HSE06. At each charge DFT relaxed starting structures about the site, and for a full shell that stayed there a learned potential proposed more. The lowest form at the site was taken, which needn't be the lowest in the cell. Where hops were searched, it then settled, step by step, into any lower minimum that it reaches with its electrons kept, either over less than 0.2 eV or, if that minimum is no hop away, by a way no higher than its lowest hop. Values are for the settled form unless they say otherwise. Only intact H₂ was searched, and a split pair may lie lower. Its turning is treated as a harmonic vibration, which is crude in a wide void. A hop moves an O or H by over 1.5 Å to another site, or changes what an H is bonded to. It keeps any trapped electrons at every minimum and saddle on its way, and in r²SCAN has a barrier back of at least 0.15 eV. Its barrier is r²SCAN's highest saddle over the start, with no zero-point energy or correction for images. Where it has several, those within 0.1 eV of that one were tested too, and some lower ones, as where its prefactor is large. Its rate adds the waiting time over any of them that lengthens the wait by a quarter or more in some method. An untested one may still be the slowest. A rate is along that one way, and counts no time in any minimum but the start. A hop's end may fall further. A single hop may be undone, so these aren't the activation energies of diffusion. Climbing-image nudged elastic bands (NEBs) ran towards the likeliest neighbouring minima. A saddle was sought at each hump, and any that converged was relaxed down both sides, until saddles, or NEBs with no hump, joined the two ends, or a few rounds had run. The lowest hops found are given, with each sort of end in turn. Rates are from harmonic transition-state theory with quantum modes and no thermal expansion, times Skodje and Truhlar's tunnelling factor for a parabolic barrier. A prefactor is one saddle's rate divided by exp(−barrier/kT), so it includes the zero-point energy, which the barrier leaves out. Every method's rate has r²SCAN's prefactor, in which any other mode within 15 cm⁻¹ of zero counts as 15. The modes are the whole cell's, at the lower cutoff. Structures and charges are r²SCAN's. In, Ga and Zn count as bonded to O within 2.65, 2.35 and 2.5 Å, and to H within 2.45, 2.2 and 2.25. A bond to O is broken or made if it passes that by 0.15 Å on both sides. Coordinates are in Å from the O, the vacant site, the H or the middle of two H.", "film's_making": "The film is modelled by 7 cubic, periodic and stoichiometric cells of 150 atoms, with no surface and no hydrogen of their own. A learned potential cooled each from a melt, at 30 K/ps from 1,900 to 700 K, at no pressure. Most compositions were cooled more slowly, but those like this one then tend to crystallise. 1 more of this film's cells was dropped for beginning to crystallise. r²SCAN relaxed the cells to zero pressure, though a cube keeps a shear stress of about 1 GPa, and aged them: it put a vacancy (neutral, and +2) or a proton at each O, or a hydride beside each metal atom, relaxed, undid that and relaxed again, and kept any form that was over 0.04 eV lower with no O–O or metal–metal bond. A wider search can still find lower ones. A sputtered or ALD film isn't made so, and its structure may differ.", "known_errors": "At 34 sites r²SCAN's search was repeated with twice the effort and another seed. Of their 50 lowest barriers, 37 stayed within 0.05 eV. The rest moved by a median of 24%, and three several-fold, mostly as the defect began in another form. At the full cutoff and with opposite finite differences, 12 hops' r²SCAN prefactors moved by 0.08 of a decade (root mean square; 20%), but the harmonic approximation itself wasn't tested. Converged again in cells eight times as large, in r²SCAN at the lower cutoff, 61 barriers moved by 0.10 eV (root mean square; 12% of their mean), and most where the defect rearranges the film widely. Nine more had saddles whose filled level lay over r²SCAN's conduction edge or within 0.3 eV of it, and at least four of those ionised. Even with their electrons kept at the defect, the nine fell by 25% on average (17% in HSE06 at those structures), and two by over 75%. At the same structures, 31 r²SCAN barriers differed in VASP by 0.05 eV (root mean square; 6%). Against the RPA at the same structures, 36 barriers of defects with H were on average 12% lower in r²SCAN, and 7 to 8% in HSE06 and DD-PBE0, while HISS's scattered by 12%. For 24 of bare vacancies, the root mean square difference was 5% in HSE06 and DD-PBE0, 10% in r²SCAN and 14% in HISS.", "lab_check": "We found no measured barrier or rate that is known to be this defect's, so these values are unchecked. Models of films' anneals and transistors' drift that were built on like calculations have missed their tests against measurements.", "cell": {"atoms": "Ga12 Zn60 O78", "side_Å": 12.24, "film's_density_g/cm³": 5.27}, "site": "cell 6, site 84, an O that was chosen beside its cell's widest void", "charges": [{"charge": "0", "start": {"hydrogen_is": "H₂", "hydrogen": [{"nearest_O_Å": 2.534, "other_H_Å": 0.749, "Bader_charge_e": -0.01}, {"nearest_O_Å": 2.642, "other_H_Å": 0.749, "Bader_charge_e": 0.0}]}, "search": "66 relaxations at neighbouring places, 42 NEBs and 56 saddles", "hops": [{"hop": "from H₂ to one H on metal and a hydroxyl", "saddles_on_the_way": 3, "H_moves_Å": [2.12, 1.33], "film's_change": {"furthest_move": "Zn by 1.05 Å", "move_over_0.5_Å": "6 Zn and 7 O", "bonds_broken": "9 Zn–O", "bonds_made": "7 Zn–O"}, "saddle": {"its_unstable_mode_moves_most": "H", "hydrogen": [{"nearest_O_Å": 1.542, "its_metals": "Zn at 1.94 Å (3 O)", "other_H_Å": 0.848, "Bader_charge_e": 0.25}, {"nearest_O_Å": 2.384, "its_metals": "Zn at 1.91 Å (3 O)", "other_H_Å": 0.848, "Bader_charge_e": -0.27}], "atoms_within_3.5_Å_of_the_moving_H_xyz": "H 0.00 0.00 0.00; H -0.29 0.48 -0.63; O 0.42 -1.04 1.06; Zn -1.48 -1.01 -0.74; Zn 1.23 -2.24 -0.20; O -2.30 -0.58 1.04; Zn 1.14 0.19 2.34; O 1.97 -0.95 -1.50; O 2.18 1.34 1.01; O -0.67 -2.75 -0.58; Zn 1.07 0.50 -2.64; Zn -1.00 -2.26 1.52; Zn 3.13 -0.07 -0.17; Zn 1.63 2.81 -0.16; O 1.00 2.45 -1.98; Zn -2.20 0.82 2.42; O -0.48 0.82 3.25; O -2.45 1.97 -1.36; O -2.14 -0.85 -2.54", "imaginary_wavenumber_cm⁻¹": 398}, "end": {"hydrogen_is": "one H on metal and a hydroxyl", "hydrogen": [{"nearest_O_Å": 0.975, "next_O_Å": 2.49, "between_those_O_Å": 2.79, "nearest_O's_metals": "Zn at 2.01 Å (5 O), Zn at 2.02 Å (4 O), Zn at 2.04 Å (5 O)", "other_H_Å": 1.734, "Bader_charge_e": 0.55}, {"nearest_O_Å": 2.632, "its_metals": "Zn at 1.63 Å (3 O), Zn at 1.85 Å (4 O)", "other_H_Å": 1.734, "Bader_charge_e": -0.44}]}, "end_over_the_start_eV": {"r²SCAN": -0.43, "HSE06": -0.58, "DD-PBE0": -0.6, "HISS": -0.65, "HSE06, relaxed": -0.58}, "barrier_eV": {"r²SCAN": 0.4, "HSE06": 0.35, "DD-PBE0": 0.36, "HISS": 0.35, "HSE06, relaxed": 0.35}, "barrier's_range_across_methods": {"eV": 0.05, "percent_of_their_mean": 15}, "zero-point_change_eV": 0.01, "rates": {"100 °C": {"prefactor_THz": 35.0, "log10_of_the_rate_per_second": {"r²SCAN": 8.1, "HSE06": 8.8, "DD-PBE0": 8.7, "HISS": 8.8, "HSE06, relaxed": 8.8}, "range_in_decades": 0.7, "H's_rate_over_D's": 1.5}, "250 °C": {"prefactor_THz": 30.0, "log10_of_the_rate_per_second": {"r²SCAN": 9.6, "HSE06": 10.1, "DD-PBE0": 10.0, "HISS": 10.1, "HSE06, relaxed": 10.1}, "range_in_decades": 0.5, "H's_rate_over_D's": 1.6}, "400 °C": {"prefactor_THz": 27.0, "log10_of_the_rate_per_second": {"r²SCAN": 10.4, "HSE06": 10.8, "DD-PBE0": 10.7, "HISS": 10.8, "HSE06, relaxed": 10.8}, "range_in_decades": 0.4, "H's_rate_over_D's": 1.6}}}, {"hop": "from H₂ to one H on metal and a hydroxyl", "saddles_on_the_way": 2, "H_moves_Å": [2.82, 1.86], "film's_change": {"furthest_move": "Zn by 0.99 Å", "move_over_0.5_Å": "3 Zn and 4 O", "bonds_broken": "6 Zn–O", "bonds_made": "4 Zn–O"}, "saddle": {"its_unstable_mode_moves_most": "H", "hydrogen": [{"nearest_O_Å": 1.647, "its_metals": "Zn at 1.95 Å (4 O)", "other_H_Å": 0.814, "Bader_charge_e": 0.2}, {"nearest_O_Å": 2.46, "its_metals": "Zn at 1.92 Å (4 O), Zn at 2.17 Å (4 O)", "other_H_Å": 0.814, "Bader_charge_e": -0.22}], "atoms_within_3.5_Å_of_the_moving_H_xyz": "H 0.00 0.00 0.00; H -0.64 0.51 0.01; O 1.35 -0.95 -0.02; Zn 0.09 0.91 -1.72; Zn -2.11 -0.88 0.76; O -0.69 -1.02 2.18; Zn 0.39 -2.21 1.11; Zn 2.38 0.13 1.17; O -1.27 -2.54 -0.02; O 0.09 2.78 -0.81; O 1.28 1.55 2.22; Zn 1.93 -1.57 -1.72; O -0.28 -1.17 -2.83; O 1.80 0.51 -2.53; O -3.00 -0.46 -0.89; O -1.64 1.26 -2.52; Zn 0.75 3.04 1.02; Zn 0.12 0.35 3.28", "imaginary_wavenumber_cm⁻¹": 229}, "end": {"hydrogen_is": "one H on metal and a hydroxyl", "hydrogen": [{"nearest_O_Å": 0.984, "next_O_Å": 2.63, "between_those_O_Å": 2.95, "nearest_O's_metals": "Zn at 1.99 Å (4 O), Zn at 2.02 Å (5 O), Zn at 2.10 Å (4 O)", "other_H_Å": 1.557, "Bader_charge_e": 0.55}, {"nearest_O_Å": 2.531, "its_metals": "Zn at 1.66 Å (3 O), Zn at 1.79 Å (4 O)", "other_H_Å": 1.557, "Bader_charge_e": -0.46}]}, "end_over_the_start_eV": {"r²SCAN": -0.24, "HSE06": -0.36, "DD-PBE0": -0.37, "HISS": -0.42, "HSE06, relaxed": -0.36}, "barrier_eV": {"r²SCAN": 0.49, "HSE06": 0.46, "DD-PBE0": 0.46, "HISS": 0.41, "HSE06, relaxed": 0.46}, "barrier's_range_across_methods": {"eV": 0.08, "percent_of_their_mean": 18}, "zero-point_change_eV": 0.06, "rates": {"100 °C": {"prefactor_THz": 1.9, "log10_of_the_rate_per_second": {"r²SCAN": 5.6, "HSE06": 6.1, "DD-PBE0": 6.1, "HISS": 6.7, "HSE06, relaxed": 6.1}, "range_in_decades": 1.1, "H's_rate_over_D's": 1.2}, "250 °C": {"prefactor_THz": 2.3, "log10_of_the_rate_per_second": {"r²SCAN": 7.6, "HSE06": 7.9, "DD-PBE0": 7.9, "HISS": 8.4, "HSE06, relaxed": 7.9}, "range_in_decades": 0.8, "H's_rate_over_D's": 1.4}, "400 °C": {"prefactor_THz": 2.4, "log10_of_the_rate_per_second": {"r²SCAN": 8.7, "HSE06": 8.9, "DD-PBE0": 8.9, "HISS": 9.3, "HSE06, relaxed": 8.9}, "range_in_decades": 0.6, "H's_rate_over_D's": 1.4}}}, {"hop": "H₂ moves to another place", "saddles_on_the_way": 4, "H_moves_Å": [5.22, 4.82], "film's_change": {"furthest_move": "Zn by 1.03 Å", "move_over_0.5_Å": "3 Zn and 3 O", "bonds_broken": "5 Zn–O", "bonds_made": "4 Zn–O"}, "saddle": {"its_unstable_mode_moves_most": "H", "hydrogen": [{"nearest_O_Å": 2.162, "other_H_Å": 0.747, "Bader_charge_e": -0.01}, {"nearest_O_Å": 2.194, "other_H_Å": 0.747, "Bader_charge_e": 0.0}], "atoms_within_3.5_Å_of_the_moving_H_xyz": "H 0.00 0.00 0.00; H 0.05 -0.08 0.74; O 0.17 1.92 -1.05; Zn -1.07 1.97 0.54; Zn 1.35 -1.97 0.67; O 2.41 -0.62 -0.36; Zn 1.89 0.91 -1.51; Zn -2.06 -1.11 1.14; O -0.39 -1.93 1.77; O -2.59 0.70 0.50; O -0.05 2.10 2.17; Zn -0.59 1.23 -2.73; O 0.44 -3.06 -0.65; O -2.10 -2.43 -0.34; O -2.19 0.12 -2.66", "imaginary_wavenumber_cm⁻¹": 183}, "end": {"hydrogen_is": "H₂", "hydrogen": [{"nearest_O_Å": 2.081, "its_metals": "Zn at 2.10 Å (4 O)", "other_H_Å": 0.751, "Bader_charge_e": -0.07}, {"nearest_O_Å": 1.917, "its_metals": "Zn at 2.25 Å (4 O)", "other_H_Å": 0.751, "Bader_charge_e": 0.04}]}, "end_over_the_start_eV": {"r²SCAN": 0.41, "HSE06": 0.38, "DD-PBE0": 0.38, "HISS": 0.36, "HSE06, relaxed": 0.38}, "barrier_eV": {"r²SCAN": 0.62, "HSE06": 0.63, "DD-PBE0": 0.64, "HISS": 0.65, "HSE06, relaxed": 0.63}, "barrier's_range_across_methods": {"eV": 0.03, "percent_of_their_mean": 5}, "zero-point_change_eV": 0.01, "other_saddles_that_slow_it": [{"over_r²SCAN's_highest_eV": {"r²SCAN": -0.07, "HSE06": -0.1, "DD-PBE0": -0.1, "HISS": -0.14}, "imaginary_wavenumber_cm⁻¹": 86, "zero-point_change_eV": 0.02, "prefactor_THz": {"100 °C": 6.8, "250 °C": 8.0, "400 °C": 8.6}}], "rates": {"100 °C": {"prefactor_THz": 9.9, "log10_of_the_rate_per_second": {"r²SCAN": 4.6, "HSE06": 4.5, "DD-PBE0": 4.4, "HISS": 4.2, "HSE06, relaxed": 4.5}, "range_in_decades": 0.4, "H's_rate_over_D's": 1.1}, "250 °C": {"prefactor_THz": 11.0, "log10_of_the_rate_per_second": {"r²SCAN": 7.0, "HSE06": 7.0, "DD-PBE0": 6.9, "HISS": 6.8, "HSE06, relaxed": 6.9}, "range_in_decades": 0.2, "H's_rate_over_D's": 1.2}, "400 °C": {"prefactor_THz": 12.0, "log10_of_the_rate_per_second": {"r²SCAN": 8.3, "HSE06": 8.3, "DD-PBE0": 8.2, "HISS": 8.2, "HSE06, relaxed": 8.3}, "range_in_decades": 0.1, "H's_rate_over_D's": 1.2}}, "notes": ["Its rates, and H's over D's (in r²SCAN), count the other saddle given too, while the barrier and the prefactor beside them are those of r²SCAN's highest alone. A height over it is from single points at both saddles, as the search left them, with spin tested only at a narrow gap. Relaxed HSE06 takes HSE06's."]}]}], "note_on_the_runs": "A run of rough relaxations has up to four, with the time of all and the steps of the longest.", "run_times": ["rough r²SCAN relaxations of a search, in our DFT code, 18 runs (152 atoms): 82 to 1,453 s each on 4 vCPUs (AMD EPYC, Intel Xeon).", "rough r²SCAN bands, with their saddles and descents, in our DFT code, 18 runs (152 atoms): 263 to 2,228 s each on 8 vCPUs (AMD EPYC, Intel Xeon).", "rough r²SCAN bands, with their saddles and descents, in our DFT code, 24 runs (152 atoms): 312 to 3,668 s each on 4 vCPUs (AMD EPYC, Intel Xeon).", "r²SCAN saddle search and single point, in our DFT code, 3 runs (152 atoms): 454 to 472 s each on 8 vCPUs (Intel Xeon).", "single points in HSE06, DD-PBE0, HISS, with the search for lower states, in our DFT code, 6 runs (152 atoms): 37 to 60 s each on one H100.", "HSE06 saddle search and single point, in our DFT code, 3 runs (152 atoms): 22 to 28 s each on one H100.", "r²SCAN relaxation and single point, in our DFT code, 3 runs (152 atoms): 317 to 414 s each on 8 vCPUs (Intel Xeon).", "HSE06 relaxation and single point, in our DFT code, 3 runs (152 atoms): 20 to 33 s each on one H100.", "the whole cell's rough r²SCAN force constants, by finite differences, in our DFT code, 8 runs (152 atoms): 145 to 189 s each on one H100.", "single points in r²SCAN, HSE06, DD-PBE0, HISS, with the search for lower states, in our DFT code, 6 runs (152 atoms): 36 to 42 s each on one H100."]}